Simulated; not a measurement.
{"series": "The ideal strength of bcc W in tension along [1 0 0], by pressure", "what_changes": "the hydrostatic pressure", "about": "These values are gathered from the members' own records, and the series may have further members that aren't given here. A pair of members is compared in the methods that have both. The methods disagree on it if two put it in opposite orders, each by more than any stated margin, and it's otherwise too close to tell if one is within that margin. Signs are counted likewise. A percentage is null where the mean size is within the margin. Agreement between methods doesn't show that they're right.", "quantities": [{"quantity": "the peak stress, in GPa", "methods_and_checks": [{"for": ["-2 GPa", "4 GPa", "8 GPa"], "about": "The ideal strength is the first peak of the true stress against the engineering strain, along a path that keeps the cell's periodicity and the symmetry that the load leaves. It is an upper bound for a crystal with no defects, and real ones usually fail far below it. Each functional followed its own path in VASP 6.6.1 (a patched build). Values of this sort haven't been checked against measurements."}, {"for": ["0 GPa"], "about": "The ideal strength is the first peak of the true stress against the engineering strain, along a path that keeps the cell's periodicity and the symmetry that the load leaves. It is an upper bound for a crystal with no defects, and real ones usually fail far below it. Each functional followed its own path in VASP 6.6.1 (a patched build). On the cases calculated so far, the main method missed its check against published measurements, most of them taken from abstracts or at second hand: the limit in tension should be at least the strength of the best whiskers, nanowires and sheets, and was 2.4 times that at the median of 31 axes. But it was over 10% below in 5, mostly fcc metals along [1 1 0], whose measurements are themselves doubtful. Over all, the order was right in 84% of the pairs whose measurements differ by over 30%."}], "members": [{"member": "-2 GPa", "r2SCAN": 32.0, "PBEsol": 29.4, "RPBE": 27.1}, {"member": "0 GPa", "r2SCAN": 32.5, "PBEsol": 29.9, "RPBE": 27.6}, {"member": "4 GPa", "r2SCAN": 33.6, "PBEsol": 30.9, "RPBE": 28.5}, {"member": "8 GPa", "r2SCAN": 34.6, "PBEsol": 31.6, "RPBE": 29.5}], "agreement": {"margin": 0.2, "all methods": {"on_each_member's_sign": {"agree": 4, "disagree": 0}, "on_each_pair's_order": {"agree": 6, "disagree": 0}}, "PBEsol against r2SCAN": {"on_each_member's_sign": {"agree": 4, "disagree": 0}, "on_each_pair's_order": {"agree": 6, "disagree": 0}, "mean_difference": -2.73, "mean_absolute_difference_as_percent_of_the_mean_size": 8.2, "mean_absolute_difference_in_changes_between_members_as_percent_of_their_mean_size": 14.6}, "RPBE against r2SCAN": {"on_each_member's_sign": {"agree": 4, "disagree": 0}, "on_each_pair's_order": {"agree": 6, "disagree": 0}, "mean_difference": -5.0, "mean_absolute_difference_as_percent_of_the_mean_size": 15.1, "mean_absolute_difference_in_changes_between_members_as_percent_of_their_mean_size": 9.0}}}, {"quantity": "the strain at the peak, in per cent", "methods_and_checks": [{"for": ["-2 GPa", "4 GPa", "8 GPa"], "about": "The ideal strength is the first peak of the true stress against the engineering strain, along a path that keeps the cell's periodicity and the symmetry that the load leaves. It is an upper bound for a crystal with no defects, and real ones usually fail far below it. Each functional followed its own path in VASP 6.6.1 (a patched build). Values of this sort haven't been checked against measurements."}, {"for": ["0 GPa"], "about": "The ideal strength is the first peak of the true stress against the engineering strain, along a path that keeps the cell's periodicity and the symmetry that the load leaves. It is an upper bound for a crystal with no defects, and real ones usually fail far below it. Each functional followed its own path in VASP 6.6.1 (a patched build). On the cases calculated so far, the main method missed its check against published measurements, most of them taken from abstracts or at second hand: the limit in tension should be at least the strength of the best whiskers, nanowires and sheets, and was 2.4 times that at the median of 31 axes. But it was over 10% below in 5, mostly fcc metals along [1 1 0], whose measurements are themselves doubtful. Over all, the order was right in 84% of the pairs whose measurements differ by over 30%."}], "members": [{"member": "-2 GPa", "r2SCAN": 15.0, "PBEsol": 15.0, "RPBE": 15.0}, {"member": "0 GPa", "r2SCAN": 15.0, "PBEsol": 15.0, "RPBE": 15.0}, {"member": "4 GPa", "r2SCAN": 15.0, "PBEsol": 13.6, "RPBE": 15.0}, {"member": "8 GPa", "r2SCAN": 15.0, "PBEsol": 12.5, "RPBE": 15.0}], "agreement": {"margin": 2.0, "all methods": {"on_each_member's_sign": {"agree": 4, "disagree": 0}, "on_each_pair's_order": {"agree": 0, "disagree": 0, "too_close_to_tell": 6}}, "PBEsol against r2SCAN": {"on_each_member's_sign": {"agree": 4, "disagree": 0}, "on_each_pair's_order": {"agree": 0, "disagree": 0, "too_close_to_tell": 6}, "mean_difference": -0.975, "mean_absolute_difference_as_percent_of_the_mean_size": 6.5, "mean_absolute_difference_in_changes_between_members_as_percent_of_their_mean_size": null}, "RPBE against r2SCAN": {"on_each_member's_sign": {"agree": 4, "disagree": 0}, "on_each_pair's_order": {"agree": 0, "disagree": 0, "too_close_to_tell": 6}, "mean_difference": 0.0, "mean_absolute_difference_as_percent_of_the_mean_size": 0.0, "mean_absolute_difference_in_changes_between_members_as_percent_of_their_mean_size": null}}}]}